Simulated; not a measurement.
{"material": "P-3m1 BaMg₂P₂(0001) on F-43m AlSb(111)B", "family": "junctions of semiconductors and insulators", "design": {"substrate": "AlSb", "film": "BaMg2P2", "fit": 1}, "method": "One abrupt interface between two stoichiometric slabs in vacuum, at 0 K, with the film strained to the substrate. Indices are on the axes of each space group's standard setting. Each crystal was relaxed beforehand in r²SCAN+rVV10 in VASP. The learned potential PET-MAD ranked its faces and endings, and with D3 chose the arrangement, and but for magnetic metals and some other magnets set the film's thinning and inner displacements and each slab's far face, which DFT holds as they are. r²SCAN+rVV10 in our DFT code (PAW, 480 eV, dipole correction) relaxed up to 6 Å on each side of the interface, and the same atoms of each slab alone, for up to three pairs of endings. The values are those of the pair with the highest work of separation less the cost of its two cuts, which is the potential's less what the bare slabs gain in DFT. Band edges are those of the unstrained bulk crystals in HSE06, plus any spin–orbit shift from r²SCAN in VASP, lined up by the atoms' potentials in each slab's middle, and followed to the interface along any field there.", "check_against_measurements": {"summary": "The valence offsets were compared with published measurements on 103 pairs, whatever face was measured, and the conduction offsets on 40, many of them derived from measured gaps. They were 0.91 and 0.93 eV off (root mean square). Half of the valence offsets were within 0.38 eV, but 19 missed by over 1 eV, and the worst by 3.9 eV. Sorted afterwards, those with a face that is said to be made neutral by a partly filled plane, or with a warning of a field, did no better than predicting no change, and those with a gap of over 6 eV were about 1.2 eV off. The work and the dipole are unchecked. About a fifth of the library was added after this comparison: most of its magnets, ordered alloys and semimetals, every crystal of over 24 atoms, and those with Pr, Nd or a noble gas.", "properties": {"valence offset": {"bar": "missed, with a mean error in a change of 0.92 eV, against a bar of 0.35 and 1.76 for predicting no change", "least_change_taken_as_resolved": "0.95 eV"}, "conduction offset": {"bar": "missed, with a mean error in a change of 0.70 eV, against a bar of 0.35 and 1.42 for predicting no change", "least_change_taken_as_resolved": "0.95 eV"}}}, "known_limit": "Our DFT code often warns that a k-mesh, which is shifted off Γ, lacks the crystal's symmetry. For 107 bulk crystals with that warning, the HSE06 gaps were within 0.1 eV of VASP's. Its effect on the slabs is untested.", "warnings": ["Nothing tests how far the two crystals would react in time, or whether this interface could be grown. Other faces, endings or oxygen contents can give very different values."], "caution": "Some of these results are doubtful; see the notes after them.", "substrate": {"formula": "AlSb", "space_group": "F-43m", "lattice_lengths_A": [6.165, 6.165, 6.165], "face": "(111)B", "cells_in_the_ending": 4, "outer_planes_before_relaxing": "Al, Sb₄ at 2.7 Å", "on_the_relaxed_bare_face": "each element's outermost atom lies at a depth of 0.0 Å for Al and 0.8 Å for Sb", "hse06_gap_eV": 1.55, "r2scan_rvv10_gap_without_spin_orbit_coupling_eV": 1.45, "spin_orbit_coupling_included": true, "bare_ionisation_energy_eV": 4.82, "bare_electron_affinity_eV": 3.27}, "film": {"formula": "BaMg2P2", "space_group": "P-3m1", "lattice_lengths_A": [4.35, 4.35, 7.578], "face": "(0001)", "cells_in_the_ending": 1, "outer_planes_before_relaxing": "Mg, P at 0.8 Å, Ba at 2.9 Å", "on_the_relaxed_bare_face": "each element's outermost atom lies at a depth of 0.0 Å for Mg, 0.6 Å for P and 2.7 Å for Ba", "note": "The lattice lengths are the unstrained crystal's, and the bare levels the strained film's.", "hse06_gap_eV": 1.76, "r2scan_rvv10_gap_without_spin_orbit_coupling_eV": 1.44, "spin_orbit_coupling_included": true, "bare_ionisation_energy_eV": 4.41, "bare_electron_affinity_eV": 2.65}, "fit": "4 cells of BaMg₂P₂(0001) on 4 of AlSb(111)B, with [2-1-10] along [10-1], in 65.8 Å² and 116 atoms; the film is strained by +0.2% and +0.2% in the plane and −0.1% along its normal", "values": {"valence_offset_eV": -0.06, "conduction_offset_eV": 0.14, "work_of_separation_J_per_m2": 1.15, "shortest_distance_across_A": 2.24, "interface_dipole_eV": -0.47, "alignment": "between types I and II, as the two valence edges are nearly level"}, "standard_errors": {}, "definitions": {"valence_offset_eV": "The film's valence edge less the substrate's.", "conduction_offset_eV": "The film's conduction edge less the substrate's.", "work_of_separation_J_per_m2": "The energy to part the interface into two relaxed slabs, with the film still strained.", "shortest_distance_across_A": "The shortest distance between an atom of the substrate and one of the film.", "interface_dipole_eV": "How far joining raises the film's levels against the substrate's, from where a common vacuum level puts them."}, "search": ["the learned potential PET-MAD, with D3's dispersion, relaxed 32 placings of 2 pairs of endings, and has a work of separation of 1.20 J/m² for this one", "AlSb(111)B is made neutral by a partly filled outer plane, and ends, before relaxing and in 4 cells of its face, in Al, Sb₄ at 2.7 Å", "BaMg₂P₂ ends, before relaxing and in one cell of its face, in Mg, P at 0.8 Å, Ba at 2.9 Å"], "other_endings": ["in the same DFT with AlSb ending in Sb₃, Al₄ at 0.9 Å, which ranks 0.77 J/m² behind: valence offset +0.02 eV, conduction offset +0.23 eV, dipole −1.15 eV and work of separation 0.51 J/m², with a bare ionisation energy of 5.58 eV for AlSb and Mg–Sb nearest across (its joined cell's furthest atom, of Al, moved 0.82 Å; less sure, for next to no gap in the joined cell and states deep in a bare slab's gap)"], "bonding": "shortest distance across 2.24 Å (P–Al, the film's atom first); contacts within 1.17 times their covalent radii and 0.7 Å of both atoms' shortest: P–Al 1.5 per nm² at 2.24 Å, Mg–Sb 6.1 per nm² at 2.88–3.04 Å", "structure": {"cell_A": [[8.719, 0.0, 0.0], [4.359, 7.551, 0.0], [0.0, 0.0, 60.48]], "symbols": "Al Al Al Sb Sb Sb Sb Al Al Al Al Sb Sb Sb Sb Al Al Al Al Sb Sb Sb Sb Al Al Al Al Sb Sb Sb Sb Al Al Al Al Sb Sb Sb Sb Al Al Al Al Sb Sb Sb Sb Al Al Al Al Sb Sb Sb Sb Al Mg P Ba P Mg Mg P Ba P Mg Mg P Ba P Mg Mg P Ba P Mg Mg P Ba P Mg Mg P Ba P Mg Mg P Ba P Mg Mg P Ba P Mg Mg P Ba P Mg Mg P Ba P Mg Mg P Ba P Mg Mg P Ba P Mg", "substrate_atoms": 56, "positions_from_the_learned_potential_A": [[10.74, 6.19, 7.71], [8.72, 2.7, 7.7], [6.7, 6.19, 7.7], [4.36, 7.54, 7.8], [2.45, 3.62, 7.66], [4.37, 0.29, 7.66], [6.29, 3.62, 7.66], [0.01, 0.01, 10.5], [2.19, 3.78, 10.35], [4.37, 0.0, 10.35], [6.55, 3.78, 10.35], [2.21, 1.27, 11.31], [4.37, 5.02, 11.31], [6.53, 1.27, 11.31], [8.73, 5.04, 11.29], [2.18, 1.26, 13.97], [4.36, 5.03, 13.97], [6.54, 1.26, 13.97], [8.72, 5.03, 13.97], [4.36, 2.52, 14.86], [6.54, 6.29, 14.86], [8.72, 2.52, 14.86], [10.9, 6.29, 14.86], [4.36, 2.52, 17.53], [6.54, 6.29, 17.53], [8.72, 2.52, 17.53], [10.9, 6.29, 17.53], [6.54, 3.78, 18.42], [8.72, 7.55, 18.42], [10.9, 3.78, 18.42], [0.0, 0.0, 18.42], [6.54, 3.78, 21.08], [8.72, 7.55, 21.08], [10.9, 3.78, 21.08], [0.0, 0.0, 21.08], [8.72, 5.03, 21.97], [6.54, 1.26, 21.97], [4.36, 5.03, 21.97], [2.18, 1.26, 21.97], [8.72, 5.03, 24.64], [6.54, 1.26, 24.64], [4.36, 5.03, 24.64], [2.18, 1.26, 24.64], [10.9, 6.29, 25.49], [8.72, 2.52, 25.63], [6.54, 6.3, 25.48], [4.36, 2.51, 25.48], [10.81, 6.34, 28.13], [8.71, 2.52, 28.36], [6.62, 6.34, 28.13], [4.36, 2.42, 28.13], [4.35, 7.46, 29.11], [2.26, 3.82, 29.12], [8.72, 7.55, 29.2], [6.44, 3.83, 29.12], [4.34, 5.04, 30.5], [2.16, 1.26, 52.82], [4.35, 0.01, 52.26], [6.53, 6.3, 50.09], [2.17, 1.26, 48.01], [4.35, 0.01, 47.25], [2.17, 1.26, 45.4], [4.35, 0.01, 44.64], [6.53, 6.3, 42.54], [2.17, 1.26, 40.44], [4.35, 0.01, 39.68], [2.17, 1.26, 37.82], [4.35, 0.01, 37.07], [6.55, 6.31, 34.93], [2.17, 1.26, 32.92], [4.35, 0.01, 32.06], [6.52, 1.26, 52.82], [8.71, 0.01, 52.26], [10.89, 6.3, 50.09], [6.53, 1.26, 48.01], [8.71, 0.01, 47.25], [6.53, 1.26, 45.4], [8.71, 0.01, 44.64], [10.89, 6.3, 42.54], [6.53, 1.26, 40.44], [8.71, 0.01, 39.68], [6.53, 1.26, 37.82], [8.71, 0.01, 37.07], [10.87, 6.31, 34.94], [6.52, 1.26, 32.92], [8.71, 0.22, 32.09], [8.7, 5.04, 52.82], [10.89, 3.78, 52.26], [8.71, 2.52, 50.09], [8.71, 5.04, 48.01], [10.89, 3.78, 47.25], [8.71, 5.04, 45.4], [10.89, 3.78, 44.64], [8.71, 2.52, 42.54], [8.71, 5.04, 40.44], [10.89, 3.78, 39.68], [8.71, 5.04, 37.82], [10.89, 3.78, 37.07], [8.71, 2.52, 34.99], [8.71, 5.05, 32.92], [10.71, 3.68, 32.09], [4.34, 5.04, 52.82], [6.53, 3.78, 52.26], [4.35, 2.52, 50.09], [4.35, 5.04, 48.01], [6.53, 3.78, 47.25], [4.35, 5.04, 45.4], [6.53, 3.78, 44.64], [4.35, 2.52, 42.54], [4.35, 5.04, 40.44], [6.53, 3.78, 39.68], [4.35, 5.04, 37.82], [6.53, 3.78, 37.07], [4.35, 2.5, 34.94], [4.35, 5.04, 32.77], [6.7, 3.68, 32.09]], "relaxed_positions_A": [[10.74, 6.19, 7.71], [8.72, 2.7, 7.7], [6.7, 6.19, 7.7], [4.36, 7.54, 7.8], [2.45, 3.62, 7.66], [4.37, 0.29, 7.66], [6.29, 3.62, 7.66], [0.01, 0.01, 10.5], [2.19, 3.78, 10.35], [4.37, 0.0, 10.35], [6.55, 3.78, 10.35], [2.21, 1.27, 11.31], [4.37, 5.02, 11.31], [6.53, 1.27, 11.31], [8.73, 5.04, 11.29], [2.18, 1.26, 13.97], [4.36, 5.03, 13.97], [6.54, 1.26, 13.97], [8.72, 5.03, 13.97], [4.36, 2.52, 14.86], [6.54, 6.29, 14.86], [8.72, 2.52, 14.86], [10.9, 6.29, 14.86], [4.36, 2.52, 17.53], [6.54, 6.29, 17.53], [8.72, 2.52, 17.53], [10.9, 6.29, 17.53], [6.54, 3.78, 18.42], [8.72, 7.55, 18.42], [10.9, 3.78, 18.42], [0.0, 0.0, 18.42], [6.54, 3.78, 21.08], [8.72, 7.55, 21.08], [10.9, 3.78, 21.08], [0.0, 0.0, 21.08], [8.72, 5.03, 21.97], [6.54, 1.26, 21.97], [4.36, 5.03, 21.97], [2.18, 1.26, 21.97], [8.72, 5.03, 24.64], [6.54, 1.26, 24.64], [4.36, 5.03, 24.64], [2.18, 1.26, 24.64], [10.9, 6.29, 25.48], [8.72, 2.52, 25.66], [6.54, 6.3, 25.48], [4.36, 2.51, 25.48], [10.81, 6.34, 28.13], [8.72, 2.52, 28.39], [6.61, 6.34, 28.13], [4.36, 2.42, 28.13], [4.35, 7.45, 29.11], [2.28, 3.84, 29.12], [8.71, 7.55, 29.21], [6.44, 3.83, 29.11], [4.36, 5.04, 30.54], [2.17, 1.27, 52.83], [4.35, 0.01, 52.28], [6.53, 6.3, 50.11], [2.18, 1.27, 48.03], [4.36, 0.01, 47.27], [2.18, 1.27, 45.41], [4.36, 0.01, 44.65], [6.54, 6.3, 42.55], [2.18, 1.27, 40.45], [4.36, 0.01, 39.69], [2.18, 1.27, 37.84], [4.36, 0.01, 37.08], [6.56, 6.32, 34.97], [2.18, 1.26, 32.92], [4.35, 0.01, 32.09], [6.53, 1.27, 52.83], [8.71, 0.01, 52.28], [10.89, 6.3, 50.11], [6.54, 1.27, 48.03], [8.72, 0.01, 47.27], [6.54, 1.27, 45.41], [8.72, 0.01, 44.65], [10.9, 6.3, 42.55], [6.54, 1.27, 40.45], [8.72, 0.01, 39.69], [6.54, 1.27, 37.84], [8.72, 0.01, 37.08], [10.87, 6.31, 34.98], [6.52, 1.26, 32.93], [8.71, 0.22, 32.13], [8.71, 5.04, 52.83], [10.89, 3.78, 52.28], [8.71, 2.53, 50.11], [8.72, 5.04, 48.03], [10.9, 3.79, 47.27], [8.72, 5.04, 45.41], [10.9, 3.79, 44.65], [8.72, 2.53, 42.55], [8.72, 5.04, 40.45], [10.9, 3.79, 39.69], [8.72, 5.04, 37.84], [10.9, 3.79, 37.08], [8.71, 2.53, 35.03], [8.71, 5.05, 32.92], [10.71, 3.68, 32.13], [4.35, 5.04, 52.83], [6.53, 3.78, 52.28], [4.36, 2.53, 50.11], [4.36, 5.04, 48.03], [6.54, 3.79, 47.27], [4.36, 5.04, 45.41], [6.54, 3.79, 44.65], [4.36, 2.53, 42.55], [4.36, 5.04, 40.45], [6.54, 3.79, 39.69], [4.36, 5.04, 37.84], [6.54, 3.79, 37.08], [4.35, 2.5, 34.98], [4.35, 5.04, 32.78], [6.71, 3.67, 32.13]], "largest_force_eV_per_A": 0.061}, "notes_on_the_results": {"warnings": ["Alone, the slab of AlSb has states deep in its gap, as a face that isn't fully reconstructed does. Its bare levels, the dipole and the work may therefore be far from a real surface's, and so may the line-up where the crystals hardly bond.", "The joined cell has rearranged, moving an atom of Al in AlSb by 2.8 Å, and another search could end elsewhere.", "Alone, the slab of AlSb has rearranged, moving an atom of Al by 3.0 Å, much as in the joined cell. Its bare levels are that slab's, and the work is measured against it."]}, "run_times": ["structure search with the learned potential PET-MAD and D3 (116 atoms): 272 s on 16 vCPUs (AMD EPYC).", "r²SCAN+rVV10 potentials and edges of a bulk crystal in our DFT code, 2 runs (2 to 5 atoms): 4 to 8 s each on 16 vCPUs (AMD EPYC).", "HSE06 band edges of a bulk crystal in our DFT code, 2 runs (2 to 5 atoms): 8 to 15 s each on 16 vCPUs (AMD EPYC).", "r²SCAN+rVV10 relaxation of a slab in our DFT code, 5 runs (56 to 116 atoms): 40 to 271 s each on 16 vCPUs (AMD EPYC, Intel Xeon).", "r²SCAN+rVV10 single point of a slab in our DFT code, 5 runs (56 to 116 atoms): 36 to 444 s each on 16 vCPUs (AMD EPYC, Intel Xeon)."]}